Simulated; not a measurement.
{"formula": "Ca5Sb4", "space_group": "Cmce", "property": "Bader charges", "method": {"name": "r²SCAN+rVV10, with Bader's analysis of the density", "program": "our DFT code", "known_error": "In our tests on over 100 crystals, our DFT code's and VASP's mean charges of an element differed by 0.01 e in the median, and by about 0.3 e at most, in perchlorates, where our DFT code's match a calculation with all the electrons."}, "notes": ["Sites are numbered by element in the order of the structure's list, and are given only where an element's atoms differ by 0.05 e or more.", "A Bader charge is not an oxidation state: in a salt it's usually smaller, and in an alloy it also counts how the atoms share the space.", "Our own script averages the atoms' charges, and gives any maximum of the density on a bond between two like atoms of a non-metal or metalloid to those atoms.", "Electrons between the atoms, as in an electride, count as an atom's unless the density has a maximum there.", "The values leave out spin–orbit coupling."], "caution": "The crystal's structure or ground state is in some doubt; see the notes after the results.", "structure": {"cell": {"a": 16.176, "b": 8.197, "c": 8.212}, "sites": [["Ca", "4a", 0, 0, 0], ["Ca", "16g", 0.1462, 0.1684, 0.3351], ["Sb", "8d", 0.1987, 0, 0], ["Sb", "8f", 0, 0.1234, 0.6236]], "relaxed_in": "r²SCAN+rVV10", "starting_structure": "a guess, made by putting other elements into another crystal's structure, and relaxing or resizing it with learned potentials"}, "values": {"mean_charges_e": {"Ca": 1.39, "Sb": -1.74}, "charges_of_unlike_sites_e": {"Sb1": -2.03, "Sb2": -1.46}, "mean_basin_volumes_Å3": {"Ca": 15.5, "Sb": 48.7}}, "ground_state": {"method": "r²SCAN+rVV10", "program": "our DFT code", "energy_above_hull_meV_per_atom": 0, "magnetic_order": "none"}, "notes_on_the_results": {"notes": ["The remaining notes are on the crystal's structure and ground state.", "The crystal's relaxation began in space group Pnma with 36 atoms in the primitive cell, and ended within 0.03 Å of the higher symmetry of space group Cmce.", "The ground state's bands, in r²SCAN+rVV10, touch or overlap only slightly, and that functional can close a real gap."]}, "run_times": {"this_property": ["Our DFT code, r²SCAN+rVV10 single point with Bader charges (18 atoms, 90 k-points): 21 s on 16 vCPUs (Intel Xeon)."]}}